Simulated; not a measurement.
{"formula": "Pt2InGa", "space_group": "P2_1/m", "property": "Bader charges", "method": {"name": "r²SCAN, with Bader's analysis of the density", "program": "our DFT code", "known_error": "In our tests on over 100 crystals, our DFT code's and VASP's mean charges of an element differed by 0.01 e in the median, and by about 0.3 e at most, in perchlorates, where our DFT code's match a calculation with all the electrons."}, "notes": ["A Bader charge is not an oxidation state: in a salt it's usually smaller, and in an alloy it also counts how the atoms share the space.", "Our own script averages the atoms' charges, and gives any maximum of the density on a bond between two like atoms of a non-metal or metalloid to those atoms.", "Electrons between the atoms, as in an electride, count as an atom's unless the density has a maximum there.", "The values leave out spin–orbit coupling."], "caution": "The crystal's structure or ground state is in some doubt; see the notes after the results.", "structure": {"cell": {"a": 3.912, "b": 5.564, "c": 6.736, "beta": 93.26}, "sites": [["Pt", "4f", 0.2175, 0.0013, 0.2173], ["In", "2e", 0.7372, 0.25, 0.4273], ["Ga", "2e", 0.2967, 0.25, 0.9043]], "relaxed_in": "r²SCAN", "starting_structure": "a guess, made by putting other elements into another crystal's structure, and relaxing or resizing it with learned potentials"}, "values": {"mean_charges_e": {"Pt": -0.85, "In": 0.88, "Ga": 0.82}, "mean_basin_volumes_Å3": {"Pt": 21.8, "In": 17.3, "Ga": 12.2}}, "ground_state": {"method": "r²SCAN", "program": "our DFT code", "energy_above_hull_meV_per_atom": 0, "magnetic_order": "none"}, "notes_on_the_results": {"notes": ["The remaining notes are on the crystal's structure and ground state.", "Learned potentials relaxed some other structures of this formula and put them higher, and DFT didn't calculate them, so one may still be lower."]}, "run_times": {"this_property": ["Our DFT code, r²SCAN single point with Bader charges (8 atoms, 648 k-points): 11 s on 16 vCPUs (AMD EPYC)."]}}